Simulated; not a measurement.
{"series": "Adsorption of the compounds MMe3 on α-cristobalite SiO₂(101) with 4.9 OCH₃ per nm²", "what_changes": "the central atom M", "about": "These values are gathered from the members' own records, and the series may have further members that aren't given here. A pair of members is compared in the methods that have both. The methods disagree on it if two put it in opposite orders, each by more than any stated margin, and it's otherwise too close to tell if one is within that margin. Signs are counted likewise. A percentage is null where the mean size is within the margin. Agreement between methods doesn't show that they're right.", "quantities": [{"quantity": "adsorption energy, in eV", "methods_and_checks": ["Plane-wave PAW DFT, with one adsorbate in a periodic slab's cell. A learned potential proposed the poses, r²SCAN+rVV10 relaxed the best, and the other functionals took its lowest structure, which they relaxed again on metals and left as it was elsewhere, so another form may be lower in them. Each value is for the lowest structure found in which the adsorbate stays whole, counted from the clean slab and the free adsorbate, and is negative for binding. A member that reacted in every start, or in effect in its lowest structure, is missing. Reactions weren't searched for and no barrier was calculated, so a member with no remark on a lower product may be only metastable too. Members can also differ in their cell, as each one's coverage shows, and unlike surfaces in their slab's thickness and in how fully they're ended."], "members": [{"member": "AlMe3", "note": "0.6 per nm²; Al bonded to the surface's O at 2.01 Å; counted from the monomer, though its vapour can be largely dimers; the search also met a lower product of a reaction, at -3.28 eV in r²SCAN+rVV10; its class is unchecked against measurements", "r²SCAN+rVV10": -1.06, "rev-vdW-DF2": -0.83, "RPBE-D3": -0.78, "HSE06-D3": -0.99, "ωB97M-V": -1.09}, {"member": "GaMe3", "note": "0.6 per nm²; Ga bonded to the surface's O at 2.24 Å; the search also met a lower product of a reaction, at -2.37 eV in r²SCAN+rVV10; its class is unchecked against measurements", "r²SCAN+rVV10": -0.74, "rev-vdW-DF2": -0.53, "RPBE-D3": -0.5, "HSE06-D3": -0.67, "ωB97M-V": -0.77}, {"member": "InMe3", "note": "0.6 per nm²; In bonded to the surface's O at 2.44 Å; the search also met a lower product of a reaction, at -2.39 eV in r²SCAN+rVV10; its class is unchecked against measurements", "r²SCAN+rVV10": -0.78, "rev-vdW-DF2": -0.54, "RPBE-D3": -0.51, "HSE06-D3": -0.71, "ωB97M-V": -0.81}], "agreement": {"margin": 0.05, "all methods": {"on_each_member's_sign": {"agree": 3, "disagree": 0}, "on_each_pair's_order": {"agree": 2, "disagree": 0, "too_close_to_tell": 1}}, "rev-vdW-DF2 against r²SCAN+rVV10": {"on_each_member's_sign": {"agree": 3, "disagree": 0}, "on_each_pair's_order": {"agree": 2, "disagree": 0, "too_close_to_tell": 1}, "mean_difference": 0.227, "mean_absolute_difference_as_percent_of_the_mean_size": 26.4, "mean_absolute_difference_in_changes_between_members_as_percent_of_their_mean_size": 9.4}, "RPBE-D3 against r²SCAN+rVV10": {"on_each_member's_sign": {"agree": 3, "disagree": 0}, "on_each_pair's_order": {"agree": 2, "disagree": 0, "too_close_to_tell": 1}, "mean_difference": 0.263, "mean_absolute_difference_as_percent_of_the_mean_size": 30.6, "mean_absolute_difference_in_changes_between_members_as_percent_of_their_mean_size": 12.5}, "HSE06-D3 against r²SCAN+rVV10": {"on_each_member's_sign": {"agree": 3, "disagree": 0}, "on_each_pair's_order": {"agree": 2, "disagree": 0, "too_close_to_tell": 1}, "mean_difference": 0.07, "mean_absolute_difference_as_percent_of_the_mean_size": 8.1, "mean_absolute_difference_in_changes_between_members_as_percent_of_their_mean_size": 0.0}, "ωB97M-V against r²SCAN+rVV10": {"on_each_member's_sign": {"agree": 3, "disagree": 0}, "on_each_pair's_order": {"agree": 2, "disagree": 0, "too_close_to_tell": 1}, "mean_difference": -0.03, "mean_absolute_difference_as_percent_of_the_mean_size": 3.5, "mean_absolute_difference_in_changes_between_members_as_percent_of_their_mean_size": 0.0}}}]}